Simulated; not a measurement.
{"material": "Im-3m Ta(100) on Pmn2₁ Cu₃PSe₄(110)", "family": "metals on semiconductors and insulators", "design": {"substrate": "Cu3PSe4", "film": "Ta", "fit": 1}, "method": "One abrupt interface between two stoichiometric slabs in vacuum, at 0 K, with the film strained to the substrate. Indices are on the axes of each space group's standard setting. Each crystal was relaxed beforehand in r²SCAN+rVV10 in VASP. The learned potential PET-MAD ranked its faces and endings, and with D3 chose the arrangement, and but for magnetic metals and some other magnets set the film's thinning and inner displacements and each slab's far face, which DFT holds as they are. r²SCAN+rVV10 in our DFT code (PAW, 480 eV, dipole correction) relaxed up to 6 Å on each side of the interface, and the same atoms of each slab alone, for up to three pairs of endings. The values are those of the pair with the highest work of separation less the cost of its two cuts, which is the potential's less what the bare slabs gain in DFT. Band edges are those of the unstrained bulk crystals in HSE06, plus any spin–orbit shift from r²SCAN in VASP, lined up by the atoms' potentials in each slab's middle, and followed to the interface along any field there.", "check_against_measurements": {"summary": "The barriers were compared with published measurements on 249 pairs, whatever face was measured and with a pair's two barriers related by its measured gap, and were 0.45 eV off for electrons and 0.53 for holes (root mean square), with the largest misses on wide gaps. Their differences between two substrates under one metal beat predicting none, though for electrons only narrowly without the gaps of over 5 eV, but those between two metals on one substrate didn't: they were 0.44 eV off against 0.38, though 70% of those measured at 0.2 eV or more had the right sign. The works were compared with those of 62 pairs, mostly from liquid drops on ceramics or glass and then raised by 28% (the median by which the solid metals' calculated surface energies exceed their liquids' measured surface tensions), and were 0.76 J/m² too high on average, most of all on nitrides, SiC and diamond, and their differences were worse than predicting none (1.04 against 0.54 J/m²). The dipole is unchecked. Where two metals' barriers were calculated to differ by 0.65 eV or more, the measured difference was typically a third of that, so a ranking of metals is the calculation's, and may not hold in real contacts. The 25 electron barriers that were calculated at 0.6 eV or less, with 1.5 eV or more for holes, were 0.5 eV too low on average. About a fifth of the library was added after this comparison: most of its magnets, ordered alloys and semimetals, every crystal of over 24 atoms, and those with Pr, Nd or a noble gas. Eleven electron barriers with those metals, seven of them Cr's, were then 0.77 eV off, or 0.43 without Cr on BN, which was 2.2 eV too low. Three more were stopped unfinished.", "properties": {"electron barrier": {"bar": "missed, with an error in a change of substrate of 0.63 eV, against a bar of 0.40 and 1.31 for predicting no change", "least_change_taken_as_resolved": "0.65 eV"}, "hole barrier": {"bar": "missed, with an error in a change of substrate of 0.80 eV, against a bar of 0.40 and 1.71 for predicting no change", "least_change_taken_as_resolved": "0.8 eV"}}, "failed": {"a barrier's change between two metals on one substrate": "an error of 0.44 eV, against a bar of 0.40 and 0.38 for predicting no change", "work of separation": "an error in a change of 1.04 J/m², against a bar of 0.45 and 0.54 for predicting no change"}}, "known_limit": "Against measurements of liquid metals on crystals with a gap, this method's works of separation did worse than predicting no change. They are those of ideal, clean faces, and can be many times the measured ones, above all on diamond, SiC and nitrides.", "warnings": ["Nothing tests how far the two crystals would react in time, or whether this interface could be grown. Other faces, endings or oxygen contents can give very different values."], "caution": "Some of these results are doubtful; see the notes after them.", "substrate": {"formula": "Cu3PSe4", "space_group": "Pmn2_1", "lattice_lengths_A": [7.638, 6.639, 6.357], "face": "(110)", "cells_in_the_ending": 1, "outer_planes_before_relaxing": "CuSe, CuSe at 0.4 Å, CuSe at 1.2 Å, PSe at 1.7 Å", "on_the_relaxed_bare_face": "each element's outermost atom lies at a depth of 0.0 Å for Se, 0.8 Å for Cu and 1.6 Å for P", "hse06_gap_eV": 1.07, "r2scan_rvv10_gap_without_spin_orbit_coupling_eV": 0.37, "spin_orbit_coupling_included": true, "bare_ionisation_energy_eV": 5.16, "bare_electron_affinity_eV": 4.09}, "film": {"formula": "Ta", "space_group": "Im-3m", "lattice_lengths_A": [3.294, 3.294, 3.294], "face": "(100)", "cells_in_the_ending": 1, "outer_planes_before_relaxing": "Ta, Ta at 1.6 Å", "note": "The lattice lengths are the unstrained crystal's, and the bare levels the strained film's.", "bare_work_function_eV": 4.0}, "fit": "6 cells of Ta(100) on 1 of Cu₃PSe₄(110), with [001] along [001], in 64.3 Å² and 122 atoms; the film is strained by +2.4% and −3.5% in the plane and +1.0% along its normal", "values": {"electron_barrier_eV": 0.58, "hole_barrier_eV": 0.49, "work_of_separation_J_per_m2": 3.61, "shortest_distance_across_A": 2.54, "interface_dipole_eV": -0.67}, "standard_errors": {"electron_barrier_eV": 0.2, "hole_barrier_eV": 0.2, "interface_dipole_eV": 0.2}, "definitions": {"electron_barrier_eV": "The substrate's conduction edge less the Fermi level.", "hole_barrier_eV": "The Fermi level less the substrate's valence edge.", "work_of_separation_J_per_m2": "The energy to part the interface into two relaxed slabs, with the film still strained.", "shortest_distance_across_A": "The shortest distance between an atom of the substrate and one of the film.", "interface_dipole_eV": "How far joining raises the film's levels against the substrate's, from where a common vacuum level puts them.", "standard_errors": "Rough allowances for tied endings, a field in a slab, charge in r²SCAN's bands or a semimetal's gap on the k-mesh. They aren't statistical, and leave out the method's own error."}, "search": ["the learned potential PET-MAD, with D3's dispersion, relaxed 32 placings, and has a work of separation of 3.77 J/m² for this one", "Cu₃PSe₄ ends, before relaxing and in one cell of its face, in CuSe, CuSe at 0.4 Å, CuSe at 1.2 Å, PSe at 1.7 Å"], "other_endings": [], "bonding": "shortest distance across 2.54 Å (Ta–Se, the film's atom first); contacts within 1.17 times their covalent radii and 0.7 Å of both atoms' shortest: Ta–Se 24.9 per nm² at 2.54–2.86 Å, Ta–Cu 23.3 per nm² at 2.62–3.03 Å, Ta–P 1.6 per nm² at 2.69 Å", "structure": {"cell_A": [[6.357, 0.0, 0.0], [0.0, 10.12, 0.0], [0.0, 0.0, 48.0]], "symbols": "Cu Se Se Cu Cu Se P Se Se P Se Cu Cu Se Se Cu Cu Se Se Cu Cu Se P Se Se P Se Cu Cu Se Se Cu Cu Se Se Cu Cu Se P Se Se P Se Cu Cu Se Se Cu Cu Se Se Cu Cu Se P Se Se P Se Cu Cu Se Se Cu Cu Se Se Cu Cu Se P Se Se P Se Cu Cu Se Se Cu Ta Ta Ta Ta Ta Ta Ta Ta Ta Ta Ta Ta Ta Ta Ta Ta Ta Ta Ta Ta Ta Ta Ta Ta Ta Ta Ta Ta Ta Ta Ta Ta Ta Ta Ta Ta Ta Ta Ta Ta Ta Ta", "substrate_atoms": 80, "positions_from_the_learned_potential_A": [[0.3, 2.48, 7.47], [2.45, 2.02, 6.63], [5.59, 4.55, 7.13], [3.43, 3.85, 7.69], [0.41, 8.81, 8.78], [2.48, 8.78, 7.75], [3.22, 0.7, 8.26], [5.5, 0.53, 8.03], [2.25, 5.24, 9.11], [6.35, 5.1, 9.15], [5.47, 7.13, 9.65], [3.09, 7.41, 9.54], [0.09, 1.41, 10.06], [2.48, 1.42, 10.3], [5.63, 3.62, 10.69], [3.23, 3.7, 10.67], [0.02, 8.0, 11.7], [2.4, 7.93, 11.72], [5.63, 0.13, 12.04], [3.27, 0.0, 12.06], [0.09, 4.43, 12.78], [2.46, 4.43, 12.92], [3.2, 6.55, 13.31], [5.47, 6.52, 13.35], [2.29, 0.85, 14.05], [0.02, 0.82, 14.08], [5.63, 2.94, 14.48], [3.27, 2.94, 14.61], [0.09, 7.36, 15.33], [2.46, 7.23, 15.35], [5.58, 9.56, 15.67], [3.18, 9.52, 15.72], [0.0, 3.61, 16.69], [2.4, 3.57, 16.73], [5.63, 5.9, 17.05], [3.27, 5.77, 17.07], [0.09, 0.07, 17.79], [2.46, 0.08, 17.93], [3.2, 2.19, 18.32], [5.47, 2.16, 18.36], [2.29, 6.61, 19.06], [0.02, 6.58, 19.09], [5.63, 8.7, 19.49], [3.27, 8.7, 19.62], [0.09, 3.01, 20.35], [2.46, 2.88, 20.36], [5.58, 5.2, 20.68], [3.18, 5.16, 20.73], [0.0, 9.38, 21.7], [2.4, 9.34, 21.74], [5.63, 1.54, 22.06], [3.27, 1.41, 22.08], [0.09, 5.84, 22.8], [2.46, 5.84, 22.94], [3.2, 7.96, 23.33], [5.47, 7.93, 23.37], [2.29, 2.26, 24.07], [0.02, 2.23, 24.1], [5.63, 4.34, 24.5], [3.27, 4.35, 24.63], [0.09, 8.77, 25.36], [2.46, 8.64, 25.37], [5.56, 0.82, 25.68], [3.18, 0.78, 25.7], [0.13, 5.08, 26.73], [2.51, 5.09, 26.75], [5.75, 7.37, 27.17], [3.45, 7.23, 27.02], [0.06, 1.07, 27.94], [2.45, 1.54, 27.9], [3.28, 3.62, 28.34], [5.54, 3.37, 28.13], [2.32, 8.46, 28.8], [0.08, 9.03, 28.83], [4.41, 0.45, 30.42], [1.39, 0.5, 30.08], [4.47, 3.79, 30.31], [1.27, 3.76, 30.59], [4.49, 6.94, 30.44], [1.26, 6.99, 30.33], [2.87, 5.42, 41.37], [4.46, 3.73, 39.91], [2.88, 5.42, 38.23], [4.47, 3.73, 36.55], [2.88, 5.43, 34.91], [4.47, 3.71, 33.22], [2.87, 5.4, 31.72], [2.87, 2.04, 41.37], [4.46, 0.36, 39.91], [2.88, 2.04, 38.23], [4.47, 0.36, 36.55], [2.88, 2.02, 34.9], [4.47, 0.33, 33.25], [2.86, 2.06, 31.68], [2.87, 8.79, 41.37], [4.46, 7.1, 39.91], [2.88, 8.79, 38.23], [4.47, 7.1, 36.55], [2.86, 8.8, 34.88], [4.46, 7.15, 33.28], [2.87, 8.78, 31.51], [6.05, 5.42, 41.37], [1.28, 3.73, 39.91], [6.05, 5.42, 38.23], [1.29, 3.73, 36.55], [6.05, 5.43, 34.91], [1.28, 3.71, 33.36], [6.06, 5.42, 31.73], [6.05, 2.04, 41.37], [1.28, 0.36, 39.91], [6.05, 2.04, 38.23], [1.29, 0.36, 36.55], [6.05, 2.02, 34.9], [1.28, 0.35, 33.15], [6.06, 2.02, 31.61], [6.05, 8.79, 41.37], [1.28, 7.1, 39.91], [6.05, 8.79, 38.23], [1.29, 7.1, 36.55], [6.07, 8.8, 34.88], [1.28, 7.11, 33.21], [6.05, 8.82, 31.45]], "relaxed_positions_A": [[0.3, 2.48, 7.47], [2.45, 2.02, 6.63], [5.59, 4.55, 7.13], [3.43, 3.85, 7.69], [0.41, 8.81, 8.78], [2.48, 8.78, 7.75], [3.22, 0.7, 8.26], [5.5, 0.53, 8.03], [2.25, 5.24, 9.11], [6.35, 5.1, 9.15], [5.47, 7.13, 9.65], [3.09, 7.41, 9.54], [0.09, 1.41, 10.06], [2.48, 1.42, 10.3], [5.63, 3.62, 10.69], [3.23, 3.7, 10.67], [0.02, 8.0, 11.7], [2.4, 7.93, 11.72], [5.63, 0.13, 12.04], [3.27, 0.0, 12.06], [0.09, 4.43, 12.78], [2.46, 4.43, 12.92], [3.2, 6.55, 13.31], [5.47, 6.52, 13.35], [2.29, 0.85, 14.05], [0.02, 0.82, 14.08], [5.63, 2.94, 14.48], [3.27, 2.94, 14.61], [0.09, 7.36, 15.33], [2.46, 7.23, 15.35], [5.58, 9.56, 15.67], [3.18, 9.52, 15.72], [0.0, 3.61, 16.69], [2.4, 3.57, 16.73], [5.63, 5.9, 17.05], [3.27, 5.77, 17.07], [0.09, 0.07, 17.79], [2.46, 0.08, 17.93], [3.2, 2.19, 18.32], [5.47, 2.16, 18.36], [2.29, 6.61, 19.06], [0.02, 6.58, 19.09], [5.63, 8.7, 19.49], [3.27, 8.7, 19.62], [0.09, 3.01, 20.35], [2.46, 2.88, 20.36], [5.58, 5.2, 20.68], [3.18, 5.16, 20.73], [0.0, 9.38, 21.7], [2.4, 9.34, 21.74], [5.63, 1.54, 22.06], [3.27, 1.41, 22.08], [0.09, 5.84, 22.8], [2.46, 5.84, 22.94], [3.2, 7.96, 23.33], [5.47, 7.93, 23.37], [2.29, 2.26, 24.07], [0.02, 2.23, 24.1], [5.63, 4.34, 24.5], [3.27, 4.35, 24.63], [0.09, 8.77, 25.36], [2.46, 8.64, 25.37], [5.58, 0.82, 25.69], [3.2, 0.78, 25.68], [0.11, 5.1, 26.75], [2.5, 5.08, 26.76], [5.75, 7.39, 27.17], [3.43, 7.22, 27.05], [0.12, 1.06, 27.95], [2.51, 1.49, 27.88], [3.32, 3.57, 28.29], [5.58, 3.36, 28.16], [2.31, 8.41, 28.86], [0.1, 9.06, 28.88], [4.41, 0.49, 30.51], [1.29, 0.53, 30.24], [4.43, 3.78, 30.31], [1.27, 3.77, 30.63], [4.5, 6.92, 30.48], [1.23, 6.96, 30.38], [2.87, 5.42, 41.47], [4.46, 3.74, 40.01], [2.87, 5.42, 38.33], [4.46, 3.74, 36.64], [2.88, 5.43, 34.99], [4.46, 3.73, 33.35], [2.88, 5.4, 31.79], [2.87, 2.05, 41.47], [4.46, 0.36, 40.01], [2.87, 2.05, 38.33], [4.46, 0.37, 36.64], [2.87, 2.04, 34.98], [4.46, 0.34, 33.33], [2.86, 2.07, 31.78], [2.87, 8.8, 41.47], [4.46, 7.11, 40.01], [2.87, 8.8, 38.33], [4.46, 7.11, 36.64], [2.87, 8.8, 34.95], [4.46, 7.14, 33.33], [2.86, 8.78, 31.55], [6.05, 5.42, 41.47], [1.28, 3.74, 40.01], [6.05, 5.42, 38.33], [1.28, 3.74, 36.64], [6.06, 5.43, 34.99], [1.28, 3.73, 33.42], [6.05, 5.41, 31.81], [6.05, 2.05, 41.47], [1.28, 0.36, 40.01], [6.05, 2.05, 38.33], [1.28, 0.37, 36.64], [6.05, 2.03, 34.97], [1.28, 0.34, 33.25], [6.03, 2.07, 31.73], [6.05, 8.8, 41.47], [1.28, 7.11, 40.01], [6.05, 8.8, 38.33], [1.28, 7.11, 36.64], [6.05, 8.8, 34.95], [1.28, 7.14, 33.28], [6.01, 8.81, 31.52]], "largest_force_eV_per_A": 0.027}, "notes_on_the_results": {"warnings": ["The Fermi level has reached r²SCAN's own valence band, whose carriers hold it back, so the barriers are less sure. The edges are read just behind the relaxed atoms.", "The joined cell has rearranged, moving an atom of Cu in Cu₃PSe₄ by 2.1 Å, and another search could end elsewhere.", "The crystals have begun to react or mix, and the values include that. These atoms have lost at least half of their shortest bonds to their own crystal, and are bonded to the other: 1 P of Cu₃PSe₄ (from Se to Ta), 3 Se of Cu₃PSe₄ (from Cu to Ta) and 1 Cu of Cu₃PSe₄ (from Se to Ta)."]}, "run_times": ["structure search with the learned potential PET-MAD and D3 (122 atoms): 204 s on 16 vCPUs (AMD EPYC).", "r²SCAN+rVV10 potentials and edges of a bulk crystal in our DFT code (16 atoms): 9 s on 16 vCPUs (AMD EPYC).", "HSE06 band edges of a bulk crystal in our DFT code (16 atoms): 11 s on 16 vCPUs (AMD EPYC).", "r²SCAN+rVV10 relaxation of a slab in our DFT code, 3 runs (42 to 122 atoms): 74 to 963 s each on 16 vCPUs (Intel Xeon).", "r²SCAN+rVV10 single point of a slab in our DFT code, 3 runs (42 to 122 atoms): 118 to 587 s each on 16 vCPUs (Intel Xeon)."]}